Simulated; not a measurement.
{"material": "P-3m1 CaZn₂P₂(0001) on P2₁/m In₆S₇(101)", "family": "junctions of semiconductors and insulators", "design": {"substrate": "In6S7", "film": "CaZn2P2", "fit": 1}, "method": "One abrupt interface between two stoichiometric slabs in vacuum, at 0 K, with the film strained to the substrate. Indices are on the axes of each space group's standard setting. Each crystal was relaxed beforehand in r²SCAN+rVV10 in VASP. The learned potential PET-MAD ranked its faces and endings, and with D3 chose the arrangement, and but for magnetic metals and some other magnets set the film's thinning and inner displacements and each slab's far face, which DFT holds as they are. r²SCAN+rVV10 in our DFT code (PAW, 480 eV, dipole correction) relaxed up to 6 Å on each side of the interface, and the same atoms of each slab alone, for up to three pairs of endings. The values are those of the pair with the highest work of separation less the cost of its two cuts, which is the potential's less what the bare slabs gain in DFT. Band edges are those of the unstrained bulk crystals in HSE06, plus any spin–orbit shift from r²SCAN in VASP, lined up by the atoms' potentials in each slab's middle, and followed to the interface along any field there.", "check_against_measurements": {"summary": "The valence offsets were compared with published measurements on 103 pairs, whatever face was measured, and the conduction offsets on 40, many of them derived from measured gaps. They were 0.91 and 0.93 eV off (root mean square). Half of the valence offsets were within 0.38 eV, but 19 missed by over 1 eV, and the worst by 3.9 eV. Sorted afterwards, those with a face that is said to be made neutral by a partly filled plane, or with a warning of a field, did no better than predicting no change, and those with a gap of over 6 eV were about 1.2 eV off. The work and the dipole are unchecked. About a fifth of the library was added after this comparison: most of its magnets, ordered alloys and semimetals, every crystal of over 24 atoms, and those with Pr, Nd or a noble gas.", "properties": {"valence offset": {"bar": "missed, with a mean error in a change of 0.92 eV, against a bar of 0.35 and 1.76 for predicting no change", "least_change_taken_as_resolved": "0.95 eV"}, "conduction offset": {"bar": "missed, with a mean error in a change of 0.70 eV, against a bar of 0.35 and 1.42 for predicting no change", "least_change_taken_as_resolved": "0.95 eV"}}}, "warnings": ["Only those faces of In₆S₇ that have small cells were tried, so it may have one of lower energy.", "Nothing tests how far the two crystals would react in time, or whether this interface could be grown. Other faces, endings or oxygen contents can give very different values."], "caution": "Some of these results are doubtful; see the notes after them.", "substrate": {"formula": "In6S7", "space_group": "P2_1/m", "lattice_lengths_A": [9.13, 3.886, 17.212], "face": "(101)", "cells_in_the_ending": 1, "outer_planes_before_relaxing": "InS, S₂ at 1.0 Å, In₂ at 1.4 Å, In at 1.8 Å (the cut goes through a plane of In₂S₂, and leaves it partly filled, with InS)", "on_the_relaxed_bare_face": "each element's outermost atom lies at a depth of 0.0 Å for S and 0.6 Å for In", "hse06_gap_eV": 0.71, "r2scan_rvv10_gap_without_spin_orbit_coupling_eV": 0.34, "spin_orbit_coupling_included": true, "bare_ionisation_energy_eV": 5.18, "bare_electron_affinity_eV": 4.47}, "film": {"formula": "CaZn2P2", "space_group": "P-3m1", "lattice_lengths_A": [4.004, 4.004, 6.79], "face": "(0001)", "cells_in_the_ending": 1, "outer_planes_before_relaxing": "Zn, P at 0.7 Å, Ca at 2.5 Å", "on_the_relaxed_bare_face": "each element's outermost atom lies at a depth of 0.0 Å for Zn, 0.4 Å for P and 2.3 Å for Ca", "note": "The lattice lengths are the unstrained crystal's, and the bare levels the strained film's.", "hse06_gap_eV": 1.5, "r2scan_rvv10_gap_without_spin_orbit_coupling_eV": 1.08, "spin_orbit_coupling_included": true, "bare_ionisation_energy_eV": 4.8, "bare_electron_affinity_eV": 3.3}, "fit": "6 cells of CaZn₂P₂(0001) on 1 of In₆S₇(101), with [11-20] along [010], in 81.9 Å² and 224 atoms; the film is strained by +1.3% and −2.9% in the plane and +0.6% along its normal", "values": {"valence_offset_eV": 0.37, "conduction_offset_eV": 1.16, "work_of_separation_J_per_m2": 0.51, "shortest_distance_across_A": 2.4, "interface_dipole_eV": -0.01, "alignment": "staggered (type II), with the lower conduction edge in In₆S₇ and the higher valence edge in CaZn₂P₂"}, "standard_errors": {"valence_offset_eV": 0.2, "conduction_offset_eV": 0.2, "interface_dipole_eV": 0.2}, "definitions": {"valence_offset_eV": "The film's valence edge less the substrate's.", "conduction_offset_eV": "The film's conduction edge less the substrate's.", "work_of_separation_J_per_m2": "The energy to part the interface into two relaxed slabs, with the film still strained.", "shortest_distance_across_A": "The shortest distance between an atom of the substrate and one of the film.", "interface_dipole_eV": "How far joining raises the film's levels against the substrate's, from where a common vacuum level puts them.", "standard_errors": "Rough allowances for tied endings, a field in a slab, charge in r²SCAN's bands or a semimetal's gap on the k-mesh. They aren't statistical, and leave out the method's own error."}, "search": ["the learned potential PET-MAD, with D3's dispersion, relaxed 32 placings, and has a work of separation of 0.59 J/m² for this one", "In₆S₇ ends, before relaxing and in one cell of its face, in InS, S₂ at 1.0 Å, In₂ at 1.4 Å, In at 1.8 Å (the cut goes through a plane of In₂S₂, and leaves it partly filled, with InS)", "CaZn₂P₂ ends, before relaxing and in one cell of its face, in Zn, P at 0.7 Å, Ca at 2.5 Å"], "other_endings": [], "bonding": "shortest distance across 2.40 Å (Zn–S, the film's atom first); contacts within 1.17 times their covalent radii and 0.7 Å of both atoms' shortest: Zn–S 3.7 per nm² at 2.40–2.64 Å, P–In 1.2 per nm² at 2.70 Å, Zn–In 1.2 per nm² at 3.02 Å", "structure": {"cell_A": [[3.886, 0.0, 0.0], [0.0, 21.082, 0.0], [0.0, 0.0, 69.12]], "symbols": "In S S S In In In S S In In S S S S In In S S In In In S S S In In S S S In In In S S In In S S S S In In S S In In In S S S In In S S S In In In S S In In S S S S In In S S In In In S S S In In S S S In In In S S In In S S S S In In S S In In In S S S In Zn P Ca P Zn Zn P Ca P Zn Zn P Ca P Zn Zn P Ca P Zn Zn P Ca P Zn Zn P Ca P Zn Zn P Ca P Zn Zn P Ca P Zn Zn P Ca P Zn Zn P Ca P Zn Zn P Ca P Zn Zn P Ca P Zn Zn P Ca P Zn Zn P Ca P Zn Zn P Ca P Zn Zn P Ca P Zn Zn P Ca P Zn Zn P Ca P Zn Zn P Ca P Zn Zn P Ca P Zn Zn P Ca P Zn Zn P Ca P Zn Zn P Ca P Zn Zn P Ca P Zn", "substrate_atoms": 104, "positions_from_the_learned_potential_A": [[3.01, 12.64, 7.24], [1.07, 14.09, 6.66], [2.38, 20.19, 6.87], [2.94, 7.62, 7.62], [2.95, 10.03, 8.07], [0.43, 19.17, 7.94], [0.89, 1.82, 8.28], [3.17, 16.93, 8.55], [0.99, 4.72, 9.09], [1.08, 15.17, 9.08], [0.99, 7.29, 9.34], [1.0, 9.97, 9.71], [3.01, 13.55, 9.75], [0.88, 19.56, 10.41], [2.9, 1.77, 10.66], [2.92, 4.44, 10.81], [2.84, 18.01, 11.0], [2.93, 7.06, 11.21], [1.17, 16.05, 11.58], [2.94, 10.32, 12.0], [2.91, 14.19, 12.27], [0.97, 1.66, 12.38], [0.97, 4.18, 12.6], [0.97, 12.52, 12.83], [2.91, 18.69, 13.53], [0.97, 20.32, 13.71], [2.91, 7.14, 13.8], [0.97, 8.77, 13.98], [2.91, 14.94, 14.68], [2.91, 2.19, 14.92], [2.91, 4.72, 15.13], [0.97, 13.27, 15.25], [0.97, 17.07, 15.62], [2.91, 11.41, 15.93], [0.97, 20.42, 16.33], [0.97, 9.48, 16.48], [0.97, 1.96, 16.69], [0.97, 4.58, 16.83], [2.91, 7.94, 17.13], [0.97, 14.03, 17.68], [2.91, 17.39, 17.98], [2.91, 20.0, 18.12], [2.91, 12.48, 18.33], [2.91, 1.55, 18.48], [0.97, 10.56, 18.87], [2.91, 4.9, 19.18], [2.91, 8.7, 19.56], [0.97, 17.25, 19.67], [0.97, 19.77, 19.89], [0.97, 7.02, 20.12], [2.91, 13.19, 20.83], [0.97, 14.83, 21.01], [2.91, 1.64, 21.09], [0.97, 3.28, 21.27], [2.91, 9.45, 21.98], [2.91, 17.78, 22.21], [2.91, 20.31, 22.43], [0.97, 7.78, 22.54], [0.97, 11.58, 22.92], [2.91, 5.91, 23.23], [0.97, 14.93, 23.62], [0.97, 3.99, 23.77], [0.97, 17.55, 23.98], [0.97, 20.17, 24.12], [2.91, 2.45, 24.42], [0.97, 8.54, 24.97], [2.91, 11.9, 25.27], [2.91, 14.51, 25.41], [2.91, 6.99, 25.62], [2.91, 17.14, 25.77], [0.97, 5.07, 26.17], [2.91, 20.49, 26.48], [2.91, 3.2, 26.85], [0.97, 11.76, 26.97], [0.97, 14.28, 27.18], [0.97, 1.53, 27.42], [2.91, 7.7, 28.12], [0.97, 9.34, 28.3], [2.91, 17.24, 28.39], [0.97, 18.87, 28.57], [2.91, 3.96, 29.27], [2.91, 12.29, 29.51], [2.91, 14.82, 29.72], [0.97, 2.29, 29.84], [1.01, 6.12, 30.19], [2.77, 0.31, 30.45], [0.98, 9.49, 30.99], [1.02, 19.55, 31.05], [0.97, 12.12, 31.23], [0.97, 14.71, 31.44], [3.02, 17.95, 31.6], [0.86, 2.83, 32.28], [2.97, 6.66, 32.61], [2.96, 9.32, 32.82], [2.82, 1.2, 32.86], [2.9, 11.88, 33.08], [0.72, 20.51, 33.64], [0.95, 13.82, 34.36], [3.74, 18.14, 33.99], [1.04, 6.57, 34.24], [1.14, 9.03, 34.65], [1.82, 16.84, 34.82], [2.64, 2.44, 35.14], [0.67, 4.04, 35.31], [0.14, 17.78, 62.46], [2.08, 16.58, 62.09], [2.08, 18.94, 60.17], [0.14, 17.75, 58.39], [2.09, 16.55, 57.68], [0.14, 17.77, 55.88], [2.08, 16.58, 55.16], [2.08, 18.92, 53.36], [0.14, 17.75, 51.57], [2.09, 16.55, 50.85], [0.14, 17.77, 49.05], [2.08, 16.58, 48.33], [2.08, 18.92, 46.53], [0.14, 17.75, 44.73], [2.09, 16.55, 44.02], [0.14, 17.77, 42.21], [2.08, 16.56, 41.52], [2.05, 18.84, 39.76], [0.07, 17.74, 37.94], [2.01, 16.61, 37.22], [2.08, 14.27, 62.46], [0.14, 13.07, 62.09], [0.14, 15.43, 60.17], [2.08, 14.24, 58.39], [0.14, 13.04, 57.68], [2.08, 14.26, 55.88], [0.14, 13.07, 55.16], [0.14, 15.41, 53.36], [2.08, 14.24, 51.57], [0.14, 13.04, 50.85], [2.08, 14.26, 49.05], [0.14, 13.07, 48.33], [0.14, 15.41, 46.53], [2.08, 14.24, 44.73], [0.14, 13.04, 44.02], [2.08, 14.26, 42.21], [0.13, 13.06, 41.49], [0.11, 15.4, 39.64], [2.05, 14.24, 37.78], [0.1, 13.01, 37.33], [0.14, 10.76, 62.46], [2.08, 9.55, 62.09], [2.08, 11.91, 60.17], [0.14, 10.73, 58.39], [2.09, 9.53, 57.68], [0.14, 10.75, 55.88], [2.08, 9.55, 55.16], [2.08, 11.89, 53.36], [0.14, 10.72, 51.57], [2.09, 9.53, 50.85], [0.14, 10.75, 49.05], [2.08, 9.55, 48.33], [2.08, 11.89, 46.53], [0.14, 10.72, 44.73], [2.09, 9.53, 44.02], [0.14, 10.75, 42.21], [2.08, 9.54, 41.5], [2.02, 11.87, 39.63], [0.02, 10.7, 37.75], [1.95, 9.54, 37.02], [2.08, 7.24, 62.46], [0.14, 6.04, 62.09], [0.14, 8.4, 60.17], [2.08, 7.21, 58.39], [0.14, 6.01, 57.68], [2.08, 7.23, 55.88], [0.14, 6.04, 55.16], [0.14, 8.38, 53.36], [2.08, 7.21, 51.57], [0.14, 6.01, 50.85], [2.08, 7.23, 49.05], [0.14, 6.04, 48.33], [0.14, 8.38, 46.53], [2.08, 7.21, 44.73], [0.14, 6.01, 44.02], [2.08, 7.23, 42.21], [0.15, 6.05, 41.52], [0.13, 8.44, 39.64], [2.11, 7.2, 37.82], [0.17, 6.03, 37.46], [0.14, 3.73, 62.46], [2.08, 2.53, 62.09], [2.08, 4.89, 60.17], [0.14, 3.7, 58.39], [2.09, 2.5, 57.68], [0.14, 3.72, 55.88], [2.08, 2.53, 55.16], [2.08, 4.87, 53.36], [0.14, 3.69, 51.57], [2.09, 2.5, 50.85], [0.14, 3.72, 49.05], [2.08, 2.53, 48.33], [2.08, 4.87, 46.53], [0.14, 3.69, 44.73], [2.09, 2.5, 44.02], [0.14, 3.72, 42.21], [2.09, 2.52, 41.52], [2.13, 4.9, 39.78], [0.25, 3.69, 37.99], [2.21, 2.36, 37.5], [2.08, 0.21, 62.46], [0.14, 20.1, 62.09], [0.14, 1.37, 60.17], [2.08, 0.19, 58.39], [0.14, 20.07, 57.68], [2.08, 0.2, 55.88], [0.14, 20.09, 55.16], [0.14, 1.35, 53.36], [2.08, 0.18, 51.57], [0.14, 20.07, 50.85], [2.08, 0.2, 49.05], [0.14, 20.09, 48.33], [0.14, 1.35, 46.53], [2.08, 0.18, 44.73], [0.14, 20.07, 44.02], [2.08, 0.2, 42.21], [0.13, 20.08, 41.55], [0.16, 1.28, 39.78], [2.08, 0.1, 38.0], [0.14, 20.02, 37.51]], "relaxed_positions_A": [[3.01, 12.64, 7.24], [1.07, 14.09, 6.66], [2.38, 20.19, 6.87], [2.94, 7.62, 7.62], [2.95, 10.03, 8.07], [0.43, 19.17, 7.94], [0.89, 1.82, 8.28], [3.17, 16.93, 8.55], [0.99, 4.72, 9.09], [1.08, 15.17, 9.08], [0.99, 7.29, 9.34], [1.0, 9.97, 9.71], [3.01, 13.55, 9.75], [0.88, 19.56, 10.41], [2.9, 1.77, 10.66], [2.92, 4.44, 10.81], [2.84, 18.01, 11.0], [2.93, 7.06, 11.21], [1.17, 16.05, 11.58], [2.94, 10.32, 12.0], [2.91, 14.19, 12.27], [0.97, 1.66, 12.38], [0.97, 4.18, 12.6], [0.97, 12.52, 12.83], [2.91, 18.69, 13.53], [0.97, 20.32, 13.71], [2.91, 7.14, 13.8], [0.97, 8.77, 13.98], [2.91, 14.94, 14.68], [2.91, 2.19, 14.92], [2.91, 4.72, 15.13], [0.97, 13.27, 15.25], [0.97, 17.07, 15.62], [2.91, 11.41, 15.93], [0.97, 20.42, 16.33], [0.97, 9.48, 16.48], [0.97, 1.96, 16.69], [0.97, 4.58, 16.83], [2.91, 7.94, 17.13], [0.97, 14.03, 17.68], [2.91, 17.39, 17.98], [2.91, 20.0, 18.12], [2.91, 12.48, 18.33], [2.91, 1.55, 18.48], [0.97, 10.56, 18.87], [2.91, 4.9, 19.18], [2.91, 8.7, 19.56], [0.97, 17.25, 19.67], [0.97, 19.77, 19.89], [0.97, 7.02, 20.12], [2.91, 13.19, 20.83], [0.97, 14.83, 21.01], [2.91, 1.64, 21.09], [0.97, 3.28, 21.27], [2.91, 9.45, 21.98], [2.91, 17.78, 22.21], [2.91, 20.31, 22.43], [0.97, 7.78, 22.54], [0.97, 11.58, 22.92], [2.91, 5.91, 23.23], [0.97, 14.93, 23.62], [0.97, 3.99, 23.77], [0.97, 17.55, 23.98], [0.97, 20.17, 24.12], [2.91, 2.45, 24.42], [0.97, 8.54, 24.97], [2.91, 11.9, 25.27], [2.91, 14.51, 25.41], [2.91, 6.99, 25.62], [2.91, 17.14, 25.77], [0.97, 5.07, 26.17], [2.91, 20.49, 26.48], [2.91, 3.2, 26.85], [0.97, 11.76, 26.97], [0.97, 14.28, 27.18], [0.97, 1.53, 27.42], [2.91, 7.7, 28.12], [0.97, 9.34, 28.3], [2.91, 17.24, 28.39], [0.97, 18.87, 28.57], [2.91, 3.96, 29.27], [2.91, 12.29, 29.51], [2.91, 14.82, 29.72], [0.97, 2.29, 29.84], [0.98, 6.14, 30.21], [2.74, 0.31, 30.46], [0.97, 9.49, 30.98], [1.04, 19.52, 31.05], [0.97, 12.12, 31.24], [0.97, 14.71, 31.44], [3.03, 17.93, 31.61], [0.84, 2.81, 32.27], [2.95, 6.64, 32.61], [2.95, 9.3, 32.82], [2.8, 1.2, 32.87], [2.88, 11.87, 33.08], [0.7, 20.5, 33.61], [0.96, 13.78, 34.38], [3.78, 18.1, 34.01], [1.02, 6.55, 34.25], [1.1, 9.02, 34.64], [1.85, 16.8, 34.81], [2.61, 2.43, 35.15], [0.64, 4.03, 35.34], [0.15, 17.79, 62.5], [2.09, 16.59, 62.13], [2.09, 18.95, 60.21], [0.15, 17.76, 58.43], [2.09, 16.56, 57.72], [0.14, 17.78, 55.92], [2.09, 16.59, 55.2], [2.09, 18.93, 53.41], [0.15, 17.76, 51.61], [2.09, 16.56, 50.89], [0.14, 17.78, 49.09], [2.09, 16.59, 48.37], [2.09, 18.93, 46.57], [0.15, 17.76, 44.78], [2.09, 16.56, 44.06], [0.14, 17.78, 42.25], [2.08, 16.57, 41.55], [2.06, 18.85, 39.78], [0.08, 17.76, 37.93], [2.02, 16.62, 37.22], [2.09, 14.28, 62.5], [0.15, 13.08, 62.13], [0.15, 15.43, 60.21], [2.09, 14.25, 58.43], [0.15, 13.05, 57.72], [2.09, 14.27, 55.92], [0.15, 13.07, 55.2], [0.15, 15.42, 53.41], [2.09, 14.24, 51.61], [0.15, 13.05, 50.89], [2.09, 14.27, 49.09], [0.15, 13.07, 48.37], [0.15, 15.42, 46.57], [2.09, 14.24, 44.78], [0.15, 13.05, 44.06], [2.09, 14.27, 42.25], [0.14, 13.07, 41.53], [0.13, 15.41, 39.67], [2.07, 14.25, 37.78], [0.12, 13.03, 37.36], [0.15, 10.76, 62.5], [2.09, 9.56, 62.13], [2.09, 11.92, 60.21], [0.15, 10.73, 58.43], [2.09, 9.53, 57.72], [0.14, 10.75, 55.92], [2.09, 9.56, 55.2], [2.09, 11.9, 53.41], [0.15, 10.73, 51.61], [2.09, 9.53, 50.89], [0.14, 10.75, 49.09], [2.09, 9.56, 48.37], [2.09, 11.9, 46.57], [0.15, 10.73, 44.78], [2.09, 9.53, 44.06], [0.14, 10.75, 42.25], [2.09, 9.56, 41.53], [2.04, 11.89, 39.67], [0.03, 10.72, 37.77], [1.96, 9.57, 37.07], [2.09, 7.25, 62.5], [0.15, 6.05, 62.13], [0.15, 8.41, 60.21], [2.09, 7.22, 58.43], [0.15, 6.02, 57.72], [2.09, 7.24, 55.92], [0.15, 6.05, 55.2], [0.15, 8.39, 53.41], [2.09, 7.22, 51.61], [0.15, 6.02, 50.89], [2.09, 7.24, 49.09], [0.15, 6.05, 48.37], [0.15, 8.39, 46.57], [2.09, 7.22, 44.78], [0.15, 6.02, 44.06], [2.09, 7.24, 42.25], [0.16, 6.06, 41.55], [0.14, 8.46, 39.68], [2.12, 7.23, 37.82], [0.18, 6.06, 37.53], [0.15, 3.74, 62.5], [2.09, 2.53, 62.13], [2.09, 4.89, 60.21], [0.15, 3.71, 58.43], [2.09, 2.51, 57.72], [0.14, 3.73, 55.92], [2.09, 2.53, 55.2], [2.09, 4.87, 53.41], [0.15, 3.7, 51.61], [2.09, 2.51, 50.89], [0.14, 3.73, 49.09], [2.09, 2.53, 48.37], [2.09, 4.87, 46.57], [0.15, 3.7, 44.78], [2.09, 2.51, 44.06], [0.14, 3.73, 42.25], [2.1, 2.54, 41.54], [2.13, 4.9, 39.82], [0.26, 3.7, 38.0], [2.22, 2.36, 37.52], [2.09, 0.22, 62.5], [0.15, 20.1, 62.13], [0.15, 1.38, 60.21], [2.09, 0.19, 58.43], [0.15, 20.08, 57.72], [2.09, 0.21, 55.92], [0.15, 20.1, 55.2], [0.15, 1.36, 53.41], [2.09, 0.19, 51.61], [0.15, 20.08, 50.89], [2.09, 0.21, 49.09], [0.15, 20.1, 48.37], [0.15, 1.36, 46.57], [2.09, 0.19, 44.78], [0.15, 20.08, 44.06], [2.09, 0.21, 42.25], [0.14, 20.09, 41.58], [0.17, 1.27, 39.82], [2.09, 0.1, 38.0], [0.14, 20.04, 37.51]], "largest_force_eV_per_A": 0.072}, "notes_on_the_results": {"warnings": ["In₆S₇'s bare levels, and so the dipole, are those of its partly filled plane, and may be far from a real surface's. So may the line-up, where the crystals hardly bond.", "In r²SCAN's narrower gaps the two crystals' bands overlap, so charge that passes between them may make the offsets too small.", "The joined cell has rearranged, moving an atom of In in In₆S₇ by 2.4 Å, and another search could end elsewhere."]}, "run_times": ["structure search with the learned potential PET-MAD and D3 (224 atoms): 357 s on 16 vCPUs (AMD EPYC).", "r²SCAN+rVV10 potentials and edges of a bulk crystal in our DFT code, 2 runs (5 to 26 atoms): 6 to 20 s each on 16 vCPUs (AMD EPYC).", "HSE06 band edges of a bulk crystal in our DFT code (26 atoms): 10 s on 60 vCPUs (AMD EPYC).", "HSE06 band edges of a bulk crystal in our DFT code (5 atoms): 8 s on 16 vCPUs (AMD EPYC).", "r²SCAN+rVV10 relaxation of a slab in our DFT code (224 atoms): 1,372 s on 60 vCPUs (Intel Xeon).", "r²SCAN+rVV10 single point of a slab in our DFT code (224 atoms): 405 s on 60 vCPUs (Intel Xeon).", "r²SCAN+rVV10 relaxation of a slab in our DFT code, 2 runs (104 to 120 atoms): 221 to 259 s each on 16 vCPUs (Intel Xeon).", "r²SCAN+rVV10 single point of a slab in our DFT code, 2 runs (104 to 120 atoms): 107 to 158 s each on 16 vCPUs (AMD EPYC, Intel Xeon)."]}